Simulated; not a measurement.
{"series": "Adsorption of the disubstituted silanes, SiH2X2, on β-Si₃N₄(0001) with 6.0 OH and 6.0 NH per nm²", "what_changes": "the group X", "about": "These values are gathered from the members' own records, and the series may have further members that aren't given here. A pair of members is compared in the methods that have both. The methods disagree on it if two put it in opposite orders, each by more than any stated margin, and it's otherwise too close to tell if one is within that margin. Signs are counted likewise. A percentage is null where the mean size is within the margin. Agreement between methods doesn't show that they're right.", "quantities": [{"quantity": "adsorption energy, in eV", "methods_and_checks": ["Plane-wave PAW DFT, with one adsorbate in a periodic slab's cell. A learned potential proposed the poses, r²SCAN+rVV10 relaxed the best, and the other functionals took its lowest structure, which they relaxed again on metals and left as it was elsewhere, so another form may be lower in them. Each value is for the lowest structure found in which the adsorbate stays whole, counted from the clean slab and the free adsorbate, and is negative for binding. A member that reacted in every start, or in effect in its lowest structure, is missing. Reactions weren't searched for and no barrier was calculated, so a member with no remark on a lower product may be only metastable too. Members can also differ in their cell, as each one's coverage shows, and unlike surfaces in their slab's thickness and in how fully they're ended."], "members": [{"member": "SiH2Cl2", "note": "0.7 per nm²; no bond to the surface; counted from a metastable form of the clean slab; its class is unchecked against measurements", "r²SCAN+rVV10": -0.42, "rev-vdW-DF2": -0.32, "RPBE-D3": -0.38, "HSE06-D3": -0.48, "ωB97M-V": -0.48}, {"member": "SiH2I2", "note": "0.7 per nm²; no bond to the surface; counted from a metastable form of the clean slab; its class is unchecked against measurements", "r²SCAN+rVV10": -0.51, "rev-vdW-DF2": -0.41, "RPBE-D3": -0.47, "HSE06-D3": -0.66, "ωB97M-V": -0.6}, {"member": "SiH2(NEt2)2", "note": "0.7 per nm²; hydrogen-bonded; counted from a metastable form of the clean slab; its class is unchecked against measurements", "r²SCAN+rVV10": -0.89, "rev-vdW-DF2": -0.81, "RPBE-D3": -0.82, "HSE06-D3": -0.92, "ωB97M-V": -0.91}, {"member": "SiH2(NHtBu)2", "note": "0.7 per nm²; hydrogen-bonded; counted from a metastable form of the clean slab; its class is unchecked against measurements", "r²SCAN+rVV10": -0.91, "rev-vdW-DF2": -0.82, "RPBE-D3": -0.85, "HSE06-D3": -0.98, "ωB97M-V": -0.95}], "agreement": {"margin": 0.05, "all methods": {"on_each_member's_sign": {"agree": 4, "disagree": 0}, "on_each_pair's_order": {"agree": 5, "disagree": 0, "too_close_to_tell": 1}}, "rev-vdW-DF2 against r²SCAN+rVV10": {"on_each_member's_sign": {"agree": 4, "disagree": 0}, "on_each_pair's_order": {"agree": 5, "disagree": 0, "too_close_to_tell": 1}, "mean_difference": 0.0925, "mean_absolute_difference_as_percent_of_the_mean_size": 13.6, "mean_absolute_difference_in_changes_between_members_as_percent_of_their_mean_size": 3.8}, "RPBE-D3 against r²SCAN+rVV10": {"on_each_member's_sign": {"agree": 4, "disagree": 0}, "on_each_pair's_order": {"agree": 5, "disagree": 0, "too_close_to_tell": 1}, "mean_difference": 0.0525, "mean_absolute_difference_as_percent_of_the_mean_size": 7.7, "mean_absolute_difference_in_changes_between_members_as_percent_of_their_mean_size": 5.9}, "HSE06-D3 against r²SCAN+rVV10": {"on_each_member's_sign": {"agree": 4, "disagree": 0}, "on_each_pair's_order": {"agree": 5, "disagree": 0, "too_close_to_tell": 1}, "mean_difference": -0.0775, "mean_absolute_difference_as_percent_of_the_mean_size": 11.4, "mean_absolute_difference_in_changes_between_members_as_percent_of_their_mean_size": 20.0}, "ωB97M-V against r²SCAN+rVV10": {"on_each_member's_sign": {"agree": 4, "disagree": 0}, "on_each_pair's_order": {"agree": 5, "disagree": 0, "too_close_to_tell": 1}, "mean_difference": -0.0525, "mean_absolute_difference_as_percent_of_the_mean_size": 7.7, "mean_absolute_difference_in_changes_between_members_as_percent_of_their_mean_size": 12.4}}}]}